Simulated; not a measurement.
{"property": "segregation of a dopant, solute or vacancy to a planar fault", "host": "C", "host_structure": "diamond-cubic", "fault": "coherent twin boundary on (1 1 1)", "guest": "Si on a site of C, neutral", "series": ["Guests on sites of C at the coherent twin boundary on (1 1 1) in diamond-cubic C"], "definition": "A segregation energy is that of the cell with the guest at a site, less that with it at the reference, 9.0 Å from the fault's middle. A negative one means that the fault binds the guest. The record is for this charge alone, which needn't be the stable one.", "method": "r²SCAN, with plane waves and PAW, in a fixed periodic cell of 432 sites, in which the faults lie 19 Å apart and the guest 8.7 Å from its images. The learned potential PET-MAD, which knows no charge, relaxed 24 starts, with the guest or its neighbours pushed off each site. r²SCAN relaxed every atom, from each ideal site, shaken and without symmetry. The plane waves faded out smoothly about a cutoff of 390 eV, with Gaussian smearing of 0.01 eV, and energies are taken to zero width. The k-mesh was 3×3×1, shifted off Γ. The DFT code's search for lower electronic states ran on each final structure, and included magnetic ones. HSE06 and PBEsol repeated the main sites as single points on r²SCAN's structures, at 390 and 390 eV. The structures were scaled by 0.998 for PBEsol, which brings the pure host to that functional's own volume. There is no spin–orbit coupling, and no vibration or temperature. Neighbours are listed out to 1.88 Å, or to 1.22 times the nearest one's distance if that is more.", "known_errors": "No segregation energy has been checked against a measurement. Wider or longer cells moved ten guests' energies by 0.003 eV (3%) on average, and at most by 0.019. A search with about three times the starts, and harder shakes, changed one of 32 cases drawn at random by over 0.01 eV: an interstitial H, by 0.08. None of those guests had a lone pair.", "segregation_energy_on_the_site_nearest_the_fault's_middle_eV": {"r2SCAN": -0.21, "HSE06": -0.206, "PBEsol": -0.211}, "agreement": "The methods agree on the sign. They span 0.005, or 2% of their mean size.", "sites": [{"height_ang": -0.78, "segregation_energy_eV": {"r2SCAN": -0.21, "HSE06": -0.206, "PBEsol": -0.211}, "r2SCAN": {"without_the_guest": {"stacking": "hexagonal", "neighbours_ang": "3 C at 1.543, 1 C at 1.565", "bader_charge_e": -0.01}, "neighbours_ang": "3 C at 1.725, 1 C at 1.739", "move_off_the_site_ang": 0.01, "bader_charge_e": 3.06, "gap_on_a_mesh_that_misses_the_band_edges_eV": 4.65}}, {"height_ang": -1.3, "segregation_energy_eV": {"r2SCAN": -0.192, "HSE06": -0.187, "PBEsol": -0.184}, "r2SCAN": {"without_the_guest": {"stacking": "cubic", "neighbours_ang": "4 C at 1.542", "bader_charge_e": 0.01}, "neighbours_ang": "4 C at 1.727", "move_off_the_site_ang": 0.01, "bader_charge_e": 3.07, "gap_on_a_mesh_that_misses_the_band_edges_eV": 4.65}}, {"height_ang": -2.84, "segregation_energy_eV": {"r2SCAN": 0.018}, "r2SCAN": {"without_the_guest": {"stacking": "cubic", "neighbours_ang": "4 C at 1.541", "bader_charge_e": 0.0}, "neighbours_ang": "4 C at 1.721", "move_off_the_site_ang": 0.0, "bader_charge_e": 3.07, "gap_on_a_mesh_that_misses_the_band_edges_eV": 4.66}}, {"height_ang": -3.35, "segregation_energy_eV": {"r2SCAN": 0.002}, "r2SCAN": {"without_the_guest": {"stacking": "cubic", "neighbours_ang": "4 C at 1.542", "bader_charge_e": 0.0}, "neighbours_ang": "4 C at 1.723", "move_off_the_site_ang": 0.0, "bader_charge_e": 3.07, "gap_on_a_mesh_that_misses_the_band_edges_eV": 4.63}}, {"height_ang": -7.46, "segregation_energy_eV": {"r2SCAN": 0.0}, "r2SCAN": {"without_the_guest": {"stacking": "cubic", "neighbours_ang": "4 C at 1.541", "bader_charge_e": 0.0}, "neighbours_ang": "4 C at 1.723", "move_off_the_site_ang": 0.0, "bader_charge_e": 3.07, "gap_on_a_mesh_that_misses_the_band_edges_eV": 4.63}}, {"height_ang": -9.01, "role": "the reference", "stands_at_eV": 0.0, "r2SCAN": {"without_the_guest": {"stacking": "cubic", "neighbours_ang": "4 C at 1.541", "bader_charge_e": 0.0}, "neighbours_ang": "4 C at 1.723", "move_off_the_site_ang": 0.0, "bader_charge_e": 3.07, "gap_on_a_mesh_that_misses_the_band_edges_eV": 4.63}}], "change_in_the_fault's_energy_for_each_percent_of_those_sites_mJ_per_m2": {"about": "It's an estimate for dilute guests spread at random, with no segregation. One part sums the energies on the 8 atomic planes of C nearest the fault, and is uncertain by about 1.2, from the reference alone. The other is from the fault's own stress, as each per cent changes the lattice by +0.534%, taken as alike along all axes.", "r2SCAN": -5.9, "its_parts": {"from_the_sites": -22.3, "from_the_lattice": 16.4}}, "relaxation_volume_at_the_reference_from_the_cell's_pressure_r2SCAN_ang3": 9.0, "clean_fault_r2SCAN": {"energy_mJ_per_m2": 122, "expansion_along_the_normal_ang": 0.028, "volume_for_each_site_ang3": 5.65}, "perfect_crystal_r2SCAN": {"space_group": "Fd-3m (227)", "unstrained_cell_to_which_the_indices_refer": {"a_ang": 3.56, "b_ang": 3.56, "c_ang": 3.56, "alpha": 90.0, "beta": 90.0, "gamma": 90.0}, "bulk_modulus_at_fixed_shape_and_sites_GPa": 452, "unstrained_gap_eV": 4.36}, "structures_r2SCAN": {"about": "The atoms are those nearest the guest, in Å from it, with z along the fault's normal.", "cell_ang": [[7.551, -4.36, 0.0], [0.0, 8.72, 0.0], [0.0, 0.0, 37.051]], "at_a_height_of_-0.78_ang": ["Si 0.000 0.000 0.000", "C -1.404 0.811 -0.589", "C 0.000 -1.621 -0.589", "C 1.404 0.811 -0.589", "C 0.000 0.000 1.739", "C 1.293 2.211 -0.018", "C 2.561 0.014 -0.018", "C -1.268 -2.225 -0.018", "C 1.268 -2.225 -0.018", "C -2.561 0.014 -0.018", "C -1.293 2.211 -0.018", "C -1.290 0.745 -2.105", "C 0.000 -1.490 -2.105", "C 1.290 0.745 -2.105", "C -1.273 0.735 2.127", "C 0.000 -1.470 2.127", "C 1.273 0.735 2.127"], "at_the_reference": ["Si 0.000 0.000 0.000", "C 1.404 0.811 -0.580", "C 0.000 -1.621 -0.580", "C -1.404 0.811 -0.580", "C 0.000 0.000 1.726", "C 1.290 2.212 -0.010", "C 2.561 0.012 -0.010", "C -1.270 -2.223 -0.010", "C 1.270 -2.223 -0.010", "C -2.561 0.012 -0.010", "C -1.290 2.212 -0.010", "C -1.273 -0.735 2.107", "C 1.273 -0.735 2.107", "C 0.000 1.470 2.107", "C 1.291 0.745 -2.097", "C 0.000 -1.490 -2.097", "C -1.291 0.745 -2.097"]}, "run_times": ["r²SCAN relaxation of the perfect crystal, in the DFT code (2 atoms): 6 s on 8 vCPUs (AMD EPYC).", "r²SCAN relaxation of a fault, with single points of it and of the perfect crystal, in the DFT code (36 atoms): 49 s on 16 vCPUs (AMD EPYC).", "a search of a guest's sites and forms on the learned potential PET-MAD (432 atoms): 591 s on 32 vCPUs (AMD EPYC).", "r²SCAN runs of the wide cell without a guest, in the DFT code, 2 runs (432 atoms): 43 to 302 s each on 16 vCPUs (AMD EPYC, AMD EPYC 9755).", "r²SCAN relaxation and single point of a guest at one site, in the DFT code, 6 runs (432 atoms): 707 to 956 s each on 16 vCPUs (AMD EPYC 9755).", "HSE06 single points on r²SCAN's structures, in the DFT code (432 atoms): 6,045 s on 32 vCPUs (AMD EPYC 9755).", "PBEsol search for the perfect crystal's volume, in the DFT code (2 atoms): 3 s on 8 vCPUs (AMD EPYC).", "PBEsol single points on r²SCAN's structures, in the DFT code, 3 runs (432 atoms): 251 to 326 s each on 16 vCPUs (Intel Xeon 6975P-C)."]}